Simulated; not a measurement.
{"formula": "GaSnSe", "space_group": "R-3m", "property": "plasma frequency and Fermi velocity", "method": {"name": "r²SCAN+rVV10", "program": "The DFT code and BoltzTraP2 26.3.1", "known_error": "In our tests on 28 metals, its plasma frequencies missed the measured ones by 13% in the median and were mostly too high, most of all in the magnets Fe and FeSn, at 1.7 and 2.6 times the measured."}, "notes": ["BoltzTraP2 interpolated the bands from 2475 irreducible k-points. The sums over the Fermi surface are at 300 K, without spin–orbit coupling. The plasma frequency is Drude's, unscreened. All electrons are taken to have one mean free path λ, which isn't calculated. Correlations that make electrons heavier are left out."], "caution": "The crystal's structure or ground state is in some doubt; see the notes after the results.", "values": {"plasma_frequency_eV": 2.12, "rms_fermi_velocity_1e5_m_per_s": 4.85, "resistivity_times_mean_free_path_1e-16_ohm_m2": 60.2, "lowest_plasma_frequency_eV": 1.2, "highest_plasma_frequency_eV": 2.45, "resistivity_times_mean_free_path_along_best_axis_1e-16_ohm_m2": 48.4, "resistivity_times_mean_free_path_along_worst_axis_1e-16_ohm_m2": 118}, "structure": {"cell": {"a": 4.086, "c": 35.032}, "sites": [["Ga", "6c", 0, 0, 0.2603], ["Sn", "6c", 0, 0, 0.1856], ["Se", "6c", 0, 0, 0.3787]], "relaxed_in": "r²SCAN+rVV10", "starting_structure": "a guess, made by putting other elements into a structure that a learned potential had relaxed, and scaling its cell"}, "ground_state": {"method": "r²SCAN+rVV10", "program": "dft", "energy_above_hull_meV_per_atom": 189, "magnetic_order": "none"}, "notes_on_the_results": {"notes": ["The plasma frequency is 2.45 eV in the ab plane and 1.20 along c, with a root mean square of 2.12. On their own k-mesh, these sums have 0.21 states per eV and atom at the Fermi level.", "The resistivity times λ is 48.4 × 10⁻¹⁶ Ω m² in the ab plane and 118 along c, with a harmonic mean of 60.2.", "The remaining notes are on the crystal's structure and ground state.", "The crystal's relaxation moved far from the starting structure."]}, "run_times": {"this_property": ["r²SCAN+rVV10 single point with band energies (6 atoms, 338 k-points, bands at 49 k-points): 12 s on 4 vCPUs (AMD EPYC).", "r²SCAN+rVV10 single point with band energies, 8 runs (6 atoms, 338 k-points): from 8 s (bands at 140 k-points) to 1.7 min (bands at 2,475 k-points) on 16 vCPUs, summing to 3.3 min.", "BoltzTraP2, band interpolation and Boltzmann transport, 5 runs (6 atoms, 4 bands): from 2 s (49 irreducible k-points) to 50 s (2,475 irreducible k-points) on 4 vCPUs (AMD EPYC), summing to 69 s.", "Together these used 58 vCPU-minutes."]}}